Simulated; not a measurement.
{"material": "Cm ScAl₃N₄(010) [wurtzite (11-20)] on I-42d CuBSe₂(101)", "family": "junctions of semiconductors and insulators", "design": {"substrate": "CuBSe2", "film": "ScAl3N4", "fit": 1}, "method": "One abrupt interface between two stoichiometric slabs in vacuum, at 0 K, with the film strained to the substrate. Indices are on the axes of each space group's standard setting. Each crystal was relaxed beforehand in r²SCAN+rVV10 in VASP. The learned potential PET-MAD ranked its faces and endings, and with D3 chose the arrangement, and but for magnetic metals and some other magnets set the film's thinning and inner displacements and each slab's far face, which DFT holds as they are. r²SCAN+rVV10 in our DFT code (PAW, 480 eV, dipole correction) relaxed up to 6 Å on each side of the interface, and the same atoms of each slab alone, for up to three pairs of endings. The values are those of the pair with the highest work of separation less the cost of its two cuts, which is the potential's less what the bare slabs gain in DFT. Band edges are those of the unstrained bulk crystals in HSE06, plus any spin–orbit shift from r²SCAN in VASP, lined up by the atoms' potentials in each slab's middle, and followed to the interface along any field there.", "check_against_measurements": {"summary": "The valence offsets were compared with published measurements on 103 pairs, whatever face was measured, and the conduction offsets on 40, many of them derived from measured gaps. They were 0.91 and 0.93 eV off (root mean square). Half of the valence offsets were within 0.38 eV, but 19 missed by over 1 eV, and the worst by 3.9 eV. Sorted afterwards, those with a face that is said to be made neutral by a partly filled plane, or with a warning of a field, did no better than predicting no change, and those with a gap of over 6 eV were about 1.2 eV off. The work and the dipole are unchecked. About a fifth of the library was added after this comparison: most of its magnets, ordered alloys and semimetals, every crystal of over 24 atoms, and those with Pr, Nd or a noble gas.", "properties": {"valence offset": {"bar": "missed, with a mean error in a change of 0.92 eV, against a bar of 0.35 and 1.76 for predicting no change", "least_change_taken_as_resolved": "0.95 eV"}, "conduction offset": {"bar": "missed, with a mean error in a change of 0.70 eV, against a bar of 0.35 and 1.42 for predicting no change", "least_change_taken_as_resolved": "0.95 eV"}}}, "known_limit": "Our DFT code often warns that a k-mesh, which is shifted off Γ, lacks the crystal's symmetry. For 107 bulk crystals with that warning, the HSE06 gaps were within 0.1 eV of VASP's. Its effect on the slabs is untested.", "warnings": ["ScAl₃N₄ is a small ordered cell, which stands for a crystal whose mixed atoms are usually disordered. Its gap and band edges may differ from a random one's by a few tenths of an eV.", "Nothing tests how far the two crystals would react in time, or whether this interface could be grown. Other faces, endings or oxygen contents can give very different values."], "substrate": {"formula": "CuBSe2", "space_group": "I-42d", "lattice_lengths_A": [5.273, 5.273, 9.643], "face": "(101)", "cells_in_the_ending": 1, "outer_planes_before_relaxing": "Cu, Se at 0.6 Å, Cu at 1.2 Å, Se at 1.9 Å", "on_the_relaxed_bare_face": "each element's outermost atom lies at a depth of 0.0 Å for Se, 0.3 Å for Cu and 1.9 Å for B", "hse06_gap_eV": 2.34, "r2scan_rvv10_gap_without_spin_orbit_coupling_eV": 1.66, "spin_orbit_coupling_included": true, "bare_ionisation_energy_eV": 5.24, "bare_electron_affinity_eV": 2.9}, "film": {"formula": "ScAl3N4", "space_group": "Cm", "lattice_lengths_A": [11.554, 3.202, 5.592], "face": "(010)", "cells_in_the_ending": 1, "outer_planes_before_relaxing": "ScAl₃N₄, ScAl₃N₄ at 1.6 Å", "on_the_relaxed_bare_face": "each element's outermost atom lies at a depth of 0.0 Å for Sc, 0.1 Å for N and 0.4 Å for Al", "note": "The lattice lengths are the unstrained crystal's, and the bare levels the strained film's.", "hse06_gap_eV": 5.04, "r2scan_rvv10_gap_without_spin_orbit_coupling_eV": 4.23, "spin_orbit_coupling_included": false, "bare_ionisation_energy_eV": 6.02, "bare_electron_affinity_eV": 0.98}, "fit": "2 cells of ScAl₃N₄(010) on 4 of CuBSe₂(101), with [101] along [010], in 115.9 Å² and 320 atoms; the film is strained by +4.3% and −1.7% in the plane and −0.6% along its normal", "values": {"valence_offset_eV": -1.83, "conduction_offset_eV": 0.86, "work_of_separation_J_per_m2": 1.3, "shortest_distance_across_A": 1.89, "interface_dipole_eV": -1.06, "alignment": "straddling (type I), with the lower conduction edge in CuBSe₂ and the higher valence edge in CuBSe₂"}, "standard_errors": {}, "definitions": {"valence_offset_eV": "The film's valence edge less the substrate's.", "conduction_offset_eV": "The film's conduction edge less the substrate's.", "work_of_separation_J_per_m2": "The energy to part the interface into two relaxed slabs, with the film still strained.", "shortest_distance_across_A": "The shortest distance between an atom of the substrate and one of the film.", "interface_dipole_eV": "How far joining raises the film's levels against the substrate's, from where a common vacuum level puts them."}, "search": ["the learned potential PET-MAD, with D3's dispersion, relaxed 64 placings of 2 pairs of endings, and has a work of separation of 1.38 J/m² for this one", "CuBSe₂ ends, before relaxing and in one cell of its face, in Cu, Se at 0.6 Å, Cu at 1.2 Å, Se at 1.9 Å", "ScAl₃N₄ ends, before relaxing and in one cell of its face, in ScAl₃N₄, ScAl₃N₄ at 1.6 Å", "ScAl₃N₄'s indices are on its ordered cell's axes, and its (010) is the (11-20) face of its parent wurtzite"], "other_endings": ["in the same DFT with CuBSe₂ ending in Se, B at 0.4 Å, Se at 0.9 Å, B at 1.5 Å, which ranks 0.27 J/m² behind: valence offset −1.16 eV, conduction offset +1.53 eV, dipole −0.89 eV and work of separation 1.03 J/m², with a bare ionisation energy of 5.74 eV for CuBSe₂ and N–B nearest across (its joined cell's furthest atom, of B, moved 1.02 Å)"], "bonding": "shortest distance across 1.89 Å (N–Cu, the film's atom first); contacts within 1.17 times their covalent radii and 0.7 Å of both atoms' shortest: N–Cu 5.2 per nm² at 1.89–1.97 Å, Al–Cu 2.6 per nm² at 2.38–2.94 Å, Al–Se 1.7 per nm² at 2.54–2.75 Å, Sc–Se 0.9 per nm² at 2.56 Å, Sc–Cu 0.9 per nm² at 2.98 Å", "structure": {"cell_A": [[-10.547, 0.0, 0.0], [0.0, -10.991, 0.0], [0.0, 0.0, 50.4]], "symbols": "Se B Se B Se Cu Se Cu Se B Se B Se Cu Se Cu Se B Se B Se Cu Se Cu Se B Se B Se Cu Se Cu Se B Se B Se Cu Se Cu Se B Se B Se Cu Se Cu Se B Se B Se Cu Se Cu Se B Se B Se Cu Se Cu Se B Se B Se Cu Se Cu Se B Se B Se Cu Se Cu Se B Se B Se Cu Se Cu Se B Se B Se Cu Se Cu Se B Se B Se Cu Se Cu Se B Se B Se Cu Se Cu Se B Se B Se Cu Se Cu Se B Se B Se Cu Se Cu Sc Al Al Al N N N N Sc Al Al Al N N N N Sc Al Al Al N N N N Sc Al Al Al N N N N Sc Al Al Al N N N N Sc Al Al Al N N N N Sc Al Al Al N N N N Sc Al Al Al N N N N Sc Al Al Al N N N N Sc Al Al Al N N N N Sc Al Al Al N N N N Sc Al Al Al N N N N Sc Al Al Al N N N N Sc Al Al Al N N N N Sc Al Al Al N N N N Sc Al Al Al N N N N Sc Al Al Al N N N N Sc Al Al Al N N N N Sc Al Al Al N N N N Sc Al Al Al N N N N Sc Al Al Al N N N N Sc Al Al Al N N N N Sc Al Al Al N N N N Sc Al Al Al N N N N", "substrate_atoms": 128, "positions_from_the_learned_potential_A": [[-3.99, -4.97, 6.88], [-4.98, -3.5, 7.77], [-4.18, -1.68, 7.58], [-2.64, -5.58, 8.3], [-6.67, -3.86, 8.7], [-2.69, -2.02, 9.43], [-1.07, -0.43, 10.06], [-5.27, -4.21, 10.59], [-3.96, -2.4, 11.41], [-5.28, -0.84, 11.78], [-6.83, -4.64, 12.35], [-2.64, -2.94, 12.93], [-1.32, -1.37, 13.29], [-5.27, -5.06, 14.08], [-3.71, -3.37, 14.66], [-5.27, -1.68, 15.24], [-6.59, -5.37, 16.03], [-2.64, -3.8, 16.4], [-1.56, -2.1, 16.98], [-2.64, -0.41, 17.55], [-3.96, -4.34, 17.92], [-5.27, -2.53, 18.71], [-3.71, -0.82, 19.27], [-2.72, -4.69, 19.92], [-6.65, -2.88, 20.57], [-2.67, -1.3, 21.01], [-4.25, -5.08, 21.69], [-5.36, -3.29, 22.11], [-4.05, -1.75, 22.43], [-7.67, -5.24, 22.92], [-6.21, -3.72, 23.96], [-2.95, -2.59, 24.43], [-1.35, -10.47, 6.88], [-2.35, -9.0, 7.77], [-1.55, -7.18, 7.58], [-0.01, -0.08, 8.3], [-4.04, -9.36, 8.7], [-0.06, -7.52, 9.43], [-8.98, -5.92, 10.06], [-2.63, -9.7, 10.59], [-1.32, -7.89, 11.41], [-2.64, -6.33, 11.78], [-4.2, -10.13, 12.35], [0.0, -8.44, 12.93], [-9.23, -6.87, 13.29], [-2.64, -10.56, 14.08], [-1.08, -8.87, 14.66], [-2.64, -7.18, 15.24], [-3.96, -10.86, 16.03], [0.0, -9.29, 16.4], [-9.47, -7.6, 16.98], [0.0, -5.91, 17.55], [-1.32, -9.83, 17.92], [-2.64, -8.03, 18.71], [-1.11, -6.33, 19.31], [-0.07, -10.19, 19.9], [-3.94, -8.38, 20.65], [-0.05, -6.8, 21.06], [-1.53, -10.66, 21.71], [-2.72, -9.04, 22.21], [-1.39, -7.33, 22.63], [-6.11, -10.63, 24.03], [-3.8, -9.61, 23.85], [-10.25, -7.62, 24.23], [-9.26, -4.97, 6.88], [-10.26, -3.5, 7.77], [-9.46, -1.68, 7.58], [-7.92, -5.58, 8.3], [-1.4, -3.86, 8.7], [-7.97, -2.02, 9.43], [-6.34, -0.43, 10.06], [-10.54, -4.21, 10.59], [-9.23, -2.4, 11.41], [-0.0, -0.84, 11.78], [-1.56, -4.64, 12.35], [-7.91, -2.94, 12.93], [-6.59, -1.37, 13.29], [-0.0, -5.06, 14.08], [-8.99, -3.37, 14.66], [-0.0, -1.68, 15.24], [-1.32, -5.37, 16.03], [-7.91, -3.8, 16.4], [-6.83, -2.1, 16.98], [-7.91, -0.41, 17.55], [-9.23, -4.34, 17.92], [0.0, -2.53, 18.71], [-8.99, -0.82, 19.27], [-7.99, -4.72, 19.92], [-1.38, -2.85, 20.58], [-7.92, -1.3, 20.99], [-9.59, -5.07, 21.65], [-0.1, -3.25, 22.11], [-9.3, -1.75, 22.44], [-2.5, -5.28, 23.27], [-0.92, -3.66, 23.97], [-8.15, -2.51, 24.44], [-6.63, -10.47, 6.88], [-7.62, -9.0, 7.77], [-6.82, -7.18, 7.58], [-5.28, -0.08, 8.3], [-9.31, -9.36, 8.7], [-5.33, -7.52, 9.43], [-3.71, -5.92, 10.06], [-7.91, -9.7, 10.59], [-6.59, -7.89, 11.41], [-7.91, -6.33, 11.78], [-9.47, -10.13, 12.35], [-5.27, -8.44, 12.93], [-3.96, -6.87, 13.29], [-7.91, -10.56, 14.08], [-6.35, -8.87, 14.66], [-7.91, -7.18, 15.24], [-9.23, -10.86, 16.03], [-5.27, -9.29, 16.4], [-4.2, -7.6, 16.98], [-5.27, -5.91, 17.55], [-6.59, -9.83, 17.92], [-7.91, -8.03, 18.71], [-6.34, -6.34, 19.31], [-5.3, -10.16, 19.88], [-9.29, -8.34, 20.54], [-5.26, -6.8, 21.05], [-6.79, -10.65, 21.65], [-8.02, -9.01, 22.01], [-6.68, -7.36, 22.5], [-0.85, -10.7, 24.07], [-9.1, -9.51, 23.59], [-5.08, -7.66, 24.12], [-3.44, -2.64, 43.52], [-5.89, -4.36, 42.95], [-8.59, -2.93, 43.06], [-0.69, -4.31, 43.01], [-4.12, -4.51, 43.25], [-6.78, -2.79, 43.13], [-9.48, -4.45, 43.4], [-1.51, -2.72, 43.13], [-8.69, -10.98, 41.85], [-0.77, -1.79, 41.71], [-3.43, -10.93, 41.77], [-6.05, -1.77, 41.7], [-9.38, -1.92, 41.72], [-1.42, -10.96, 41.7], [-4.16, -1.68, 41.84], [-6.58, -10.96, 41.66], [-3.39, -2.68, 40.2], [-5.97, -4.56, 40.08], [-8.69, -2.76, 40.12], [-0.77, -4.53, 40.09], [-4.03, -4.64, 40.13], [-6.68, -2.73, 40.11], [-9.41, -4.49, 40.18], [-1.28, -2.7, 40.1], [-8.65, -10.95, 38.55], [-0.69, -1.83, 38.54], [-3.4, -10.99, 38.54], [-6.04, -1.81, 38.54], [-9.31, -1.92, 38.54], [-1.4, -10.99, 38.54], [-4.14, -1.72, 38.54], [-6.54, -10.96, 38.54], [-3.37, -2.71, 36.95], [-5.96, -4.58, 36.95], [-8.68, -2.74, 36.95], [-0.76, -4.56, 36.95], [-4.03, -4.66, 36.95], [-6.67, -2.74, 36.95], [-9.41, -4.47, 36.95], [-1.27, -2.71, 36.95], [-8.65, -10.95, 35.36], [-0.69, -1.83, 35.36], [-3.4, -10.99, 35.36], [-6.04, -1.81, 35.36], [-9.31, -1.92, 35.36], [-1.4, -10.99, 35.36], [-4.14, -1.72, 35.36], [-6.54, -10.96, 35.36], [-3.37, -2.71, 33.77], [-5.96, -4.58, 33.77], [-8.68, -2.74, 33.77], [-0.76, -4.56, 33.77], [-4.03, -4.66, 33.77], [-6.67, -2.74, 33.77], [-9.41, -4.47, 33.77], [-1.27, -2.71, 33.77], [-8.65, -10.95, 32.18], [-0.69, -1.83, 32.18], [-3.4, -10.99, 32.18], [-6.04, -1.81, 32.18], [-9.31, -1.92, 32.18], [-1.4, -10.99, 32.18], [-4.14, -1.72, 32.18], [-6.54, -10.96, 32.18], [-3.38, -2.7, 30.58], [-5.97, -4.56, 30.64], [-8.68, -2.75, 30.59], [-0.75, -4.55, 30.63], [-4.04, -4.65, 30.61], [-6.67, -2.73, 30.6], [-9.4, -4.49, 30.54], [-1.27, -2.71, 30.61], [-8.65, -10.91, 28.94], [-0.68, -1.81, 29.06], [-3.4, -10.97, 28.99], [-6.03, -1.76, 29.05], [-9.3, -1.88, 29.02], [-1.39, -10.98, 29.0], [-4.14, -1.69, 28.97], [-6.54, -10.93, 29.0], [-3.39, -2.69, 27.37], [-6.09, -4.51, 27.56], [-8.69, -2.72, 27.44], [-0.85, -4.52, 27.53], [-4.19, -4.58, 27.51], [-6.68, -2.69, 27.47], [-9.54, -4.4, 27.35], [-1.3, -2.69, 27.48], [-8.6, -10.93, 25.66], [-0.6, -1.83, 25.99], [-3.26, -0.06, 25.86], [-5.94, -1.76, 25.97], [-9.28, -1.87, 25.87], [-1.36, -0.11, 25.89], [-4.09, -1.71, 25.7], [-6.56, -0.03, 25.87], [-3.44, -8.13, 43.52], [-5.89, -9.85, 42.95], [-8.59, -8.42, 43.06], [-0.69, -9.81, 43.01], [-4.12, -10.01, 43.25], [-6.78, -8.28, 43.13], [-9.48, -9.94, 43.4], [-1.51, -8.22, 43.13], [-8.69, -5.49, 41.85], [-0.77, -7.29, 41.71], [-3.43, -5.43, 41.77], [-6.05, -7.27, 41.7], [-9.38, -7.42, 41.72], [-1.42, -5.47, 41.7], [-4.16, -7.18, 41.84], [-6.58, -5.47, 41.66], [-3.39, -8.18, 40.2], [-5.97, -10.06, 40.08], [-8.69, -8.25, 40.12], [-0.77, -10.03, 40.09], [-4.03, -10.14, 40.13], [-6.68, -8.23, 40.11], [-9.41, -9.99, 40.18], [-1.28, -8.2, 40.1], [-8.65, -5.46, 38.55], [-0.69, -7.32, 38.54], [-3.4, -5.49, 38.54], [-6.04, -7.3, 38.54], [-9.31, -7.41, 38.54], [-1.4, -5.49, 38.54], [-4.14, -7.22, 38.54], [-6.54, -5.46, 38.54], [-3.37, -8.21, 36.95], [-5.96, -10.07, 36.95], [-8.68, -8.24, 36.95], [-0.76, -10.05, 36.95], [-4.03, -10.16, 36.95], [-6.67, -8.24, 36.95], [-9.41, -9.96, 36.95], [-1.27, -8.21, 36.95], [-8.65, -5.46, 35.36], [-0.69, -7.32, 35.36], [-3.4, -5.49, 35.36], [-6.04, -7.3, 35.36], [-9.31, -7.41, 35.36], [-1.4, -5.49, 35.36], [-4.14, -7.22, 35.36], [-6.54, -5.46, 35.36], [-3.37, -8.21, 33.77], [-5.96, -10.07, 33.77], [-8.68, -8.24, 33.77], [-0.76, -10.05, 33.77], [-4.03, -10.16, 33.77], [-6.67, -8.24, 33.77], [-9.41, -9.96, 33.77], [-1.27, -8.21, 33.77], [-8.65, -5.46, 32.18], [-0.69, -7.32, 32.18], [-3.4, -5.49, 32.18], [-6.04, -7.3, 32.18], [-9.31, -7.41, 32.18], [-1.4, -5.49, 32.18], [-4.14, -7.22, 32.18], [-6.54, -5.46, 32.18], [-3.39, -8.2, 30.56], [-5.96, -10.07, 30.6], [-8.7, -8.24, 30.59], [-0.76, -10.05, 30.6], [-4.03, -10.15, 30.58], [-6.68, -8.25, 30.61], [-9.41, -9.97, 30.56], [-1.29, -8.23, 30.63], [-8.66, -5.46, 28.89], [-0.73, -7.33, 29.1], [-3.45, -5.49, 29.04], [-6.07, -7.29, 29.08], [-9.35, -7.41, 29.0], [-1.44, -5.5, 29.09], [-4.17, -7.23, 28.91], [-6.57, -5.46, 29.13], [-3.47, -8.18, 27.24], [-5.98, -10.07, 27.4], [-8.76, -8.19, 27.36], [-0.75, -10.06, 27.41], [-4.03, -10.15, 27.35], [-6.75, -8.27, 27.45], [-9.41, -9.94, 27.26], [-1.38, -8.28, 27.52], [-8.87, -5.24, 25.63], [-0.78, -7.07, 26.29], [-3.5, -5.5, 26.1], [-6.19, -7.0, 26.22], [-9.54, -7.16, 25.95], [-1.71, -5.55, 26.19], [-4.42, -7.0, 25.75], [-7.04, -5.46, 26.3]], "relaxed_positions_A": [[-3.99, -4.97, 6.88], [-4.98, -3.5, 7.77], [-4.18, -1.68, 7.58], [-2.64, -5.58, 8.3], [-6.67, -3.86, 8.7], [-2.69, -2.02, 9.43], [-1.07, -0.43, 10.06], [-5.27, -4.21, 10.59], [-3.96, -2.4, 11.41], [-5.28, -0.84, 11.78], [-6.83, -4.64, 12.35], [-2.64, -2.94, 12.93], [-1.32, -1.37, 13.29], [-5.27, -5.06, 14.08], [-3.71, -3.37, 14.66], [-5.27, -1.68, 15.24], [-6.59, -5.37, 16.03], [-2.64, -3.8, 16.4], [-1.56, -2.1, 16.98], [-2.64, -0.41, 17.55], [-3.96, -4.34, 17.92], [-5.27, -2.53, 18.71], [-3.71, -0.83, 19.27], [-2.72, -4.69, 19.92], [-6.65, -2.89, 20.57], [-2.67, -1.31, 21.01], [-4.26, -5.09, 21.68], [-5.36, -3.31, 22.1], [-4.06, -1.76, 22.43], [-7.69, -5.25, 22.92], [-6.2, -3.75, 23.95], [-3.03, -2.71, 24.43], [-1.35, -10.47, 6.88], [-2.35, -9.0, 7.77], [-1.55, -7.18, 7.58], [-0.01, -0.08, 8.3], [-4.04, -9.36, 8.7], [-0.06, -7.52, 9.43], [-8.98, -5.92, 10.06], [-2.63, -9.7, 10.59], [-1.32, -7.89, 11.41], [-2.64, -6.33, 11.78], [-4.2, -10.13, 12.35], [0.0, -8.44, 12.93], [-9.23, -6.87, 13.29], [-2.64, -10.56, 14.08], [-1.08, -8.87, 14.66], [-2.64, -7.18, 15.24], [-3.96, -10.86, 16.03], [0.0, -9.29, 16.4], [-9.47, -7.6, 16.98], [0.0, -5.91, 17.55], [-1.32, -9.83, 17.92], [-2.64, -8.03, 18.71], [-1.11, -6.33, 19.3], [-0.08, -10.2, 19.9], [-3.95, -8.39, 20.65], [-0.06, -6.81, 21.05], [-1.53, -10.67, 21.71], [-2.73, -9.05, 22.2], [-1.4, -7.33, 22.61], [-6.17, -10.64, 24.04], [-3.81, -9.61, 23.84], [-10.24, -7.6, 24.22], [-9.26, -4.97, 6.88], [-10.26, -3.5, 7.77], [-9.46, -1.68, 7.58], [-7.92, -5.58, 8.3], [-1.4, -3.86, 8.7], [-7.97, -2.02, 9.43], [-6.34, -0.43, 10.06], [-10.54, -4.21, 10.59], [-9.23, -2.4, 11.41], [-0.0, -0.84, 11.78], [-1.56, -4.64, 12.35], [-7.91, -2.94, 12.93], [-6.59, -1.37, 13.29], [0.0, -5.06, 14.08], [-8.99, -3.37, 14.66], [0.0, -1.68, 15.24], [-1.32, -5.37, 16.03], [-7.91, -3.8, 16.4], [-6.83, -2.1, 16.98], [-7.91, -0.41, 17.55], [-9.23, -4.34, 17.92], [0.0, -2.53, 18.71], [-8.99, -0.82, 19.27], [-8.0, -4.73, 19.93], [-1.38, -2.86, 20.59], [-7.92, -1.31, 20.99], [-9.6, -5.08, 21.66], [-0.1, -3.26, 22.13], [-9.31, -1.75, 22.44], [-2.55, -5.25, 23.29], [-0.92, -3.68, 23.99], [-8.15, -2.54, 24.43], [-6.63, -10.47, 6.88], [-7.62, -9.0, 7.77], [-6.82, -7.18, 7.58], [-5.28, -0.08, 8.3], [-9.31, -9.36, 8.7], [-5.33, -7.52, 9.43], [-3.71, -5.92, 10.06], [-7.91, -9.7, 10.59], [-6.59, -7.89, 11.41], [-7.91, -6.33, 11.78], [-9.47, -10.13, 12.35], [-5.27, -8.44, 12.93], [-3.96, -6.87, 13.29], [-7.91, -10.56, 14.08], [-6.35, -8.87, 14.66], [-7.91, -7.18, 15.24], [-9.23, -10.86, 16.03], [-5.27, -9.29, 16.4], [-4.2, -7.6, 16.98], [-5.27, -5.91, 17.55], [-6.59, -9.83, 17.92], [-7.91, -8.03, 18.71], [-6.34, -6.34, 19.3], [-5.31, -10.18, 19.89], [-9.3, -8.35, 20.54], [-5.27, -6.82, 21.03], [-6.79, -10.65, 21.65], [-8.04, -9.02, 22.0], [-6.68, -7.37, 22.49], [-0.85, -10.69, 24.08], [-9.12, -9.5, 23.58], [-5.1, -7.66, 24.12], [-3.43, -2.64, 43.54], [-5.87, -4.36, 42.97], [-8.58, -2.93, 43.08], [-0.68, -4.32, 43.03], [-4.1, -4.51, 43.27], [-6.77, -2.79, 43.15], [-9.47, -4.45, 43.42], [-1.49, -2.72, 43.15], [-8.68, -10.99, 41.87], [-0.76, -1.8, 41.73], [-3.41, -10.93, 41.79], [-6.03, -1.78, 41.72], [-9.36, -1.92, 41.74], [-1.4, -10.96, 41.72], [-4.14, -1.69, 41.86], [-6.57, -10.96, 41.68], [-3.37, -2.68, 40.22], [-5.95, -4.56, 40.1], [-8.68, -2.76, 40.14], [-0.75, -4.54, 40.11], [-4.02, -4.65, 40.15], [-6.66, -2.74, 40.13], [-9.39, -4.5, 40.2], [-1.27, -2.7, 40.12], [-8.63, -10.96, 38.57], [-0.67, -1.83, 38.56], [-3.39, -10.99, 38.56], [-6.02, -1.81, 38.56], [-9.29, -1.92, 38.56], [-1.38, -10.99, 38.56], [-4.12, -1.72, 38.56], [-6.52, -10.96, 38.56], [-3.36, -2.71, 36.97], [-5.94, -4.58, 36.97], [-8.66, -2.75, 36.97], [-0.75, -4.56, 36.97], [-4.02, -4.67, 36.97], [-6.66, -2.75, 36.97], [-9.39, -4.47, 36.97], [-1.25, -2.72, 36.97], [-8.63, -10.96, 35.38], [-0.67, -1.83, 35.38], [-3.39, -10.99, 35.38], [-6.02, -1.81, 35.38], [-9.29, -1.92, 35.38], [-1.38, -10.99, 35.38], [-4.12, -1.72, 35.38], [-6.52, -10.96, 35.38], [-3.36, -2.71, 33.79], [-5.94, -4.58, 33.79], [-8.66, -2.75, 33.79], [-0.75, -4.56, 33.79], [-4.02, -4.67, 33.79], [-6.66, -2.75, 33.79], [-9.39, -4.47, 33.79], [-1.25, -2.72, 33.79], [-8.63, -10.96, 32.2], [-0.67, -1.83, 32.2], [-3.39, -10.99, 32.2], [-6.02, -1.81, 32.2], [-9.29, -1.92, 32.2], [-1.38, -10.99, 32.2], [-4.12, -1.72, 32.2], [-6.52, -10.96, 32.2], [-3.37, -2.7, 30.58], [-5.96, -4.56, 30.66], [-8.66, -2.75, 30.61], [-0.74, -4.56, 30.64], [-4.03, -4.65, 30.63], [-6.65, -2.73, 30.62], [-9.38, -4.5, 30.56], [-1.26, -2.72, 30.63], [-8.64, -10.91, 28.94], [-0.68, -1.81, 29.07], [-3.38, -10.96, 28.99], [-6.02, -1.76, 29.06], [-9.3, -1.88, 29.04], [-1.38, -10.98, 29.02], [-4.12, -1.69, 28.97], [-6.53, -10.93, 29.02], [-3.39, -2.69, 27.35], [-6.09, -4.51, 27.58], [-8.68, -2.71, 27.45], [-0.85, -4.52, 27.55], [-4.18, -4.57, 27.52], [-6.68, -2.69, 27.5], [-9.54, -4.39, 27.37], [-1.3, -2.7, 27.51], [-8.62, -10.93, 25.65], [-0.59, -1.84, 26.01], [-3.27, -0.06, 25.86], [-5.96, -1.77, 25.98], [-9.28, -1.88, 25.89], [-1.38, -0.13, 25.91], [-4.12, -1.71, 25.7], [-6.59, -0.03, 25.9], [-3.43, -8.14, 43.54], [-5.87, -9.86, 42.97], [-8.58, -8.42, 43.08], [-0.68, -9.81, 43.03], [-4.1, -10.01, 43.27], [-6.77, -8.28, 43.15], [-9.47, -9.95, 43.42], [-1.49, -8.22, 43.15], [-8.68, -5.49, 41.87], [-0.76, -7.29, 41.73], [-3.41, -5.44, 41.79], [-6.03, -7.27, 41.72], [-9.36, -7.42, 41.74], [-1.4, -5.47, 41.72], [-4.14, -7.18, 41.86], [-6.57, -5.47, 41.68], [-3.37, -8.18, 40.22], [-5.95, -10.06, 40.1], [-8.68, -8.25, 40.14], [-0.75, -10.03, 40.11], [-4.02, -10.14, 40.15], [-6.66, -8.23, 40.13], [-9.39, -9.99, 40.2], [-1.27, -8.2, 40.12], [-8.63, -5.46, 38.57], [-0.67, -7.33, 38.56], [-3.39, -5.49, 38.56], [-6.02, -7.31, 38.56], [-9.29, -7.41, 38.56], [-1.38, -5.49, 38.56], [-4.12, -7.22, 38.56], [-6.52, -5.46, 38.56], [-3.36, -8.21, 36.97], [-5.94, -10.07, 36.97], [-8.66, -8.24, 36.97], [-0.75, -10.05, 36.97], [-4.02, -10.16, 36.97], [-6.66, -8.24, 36.97], [-9.39, -9.97, 36.97], [-1.25, -8.21, 36.97], [-8.63, -5.46, 35.38], [-0.67, -7.33, 35.38], [-3.39, -5.49, 35.38], [-6.02, -7.31, 35.38], [-9.29, -7.41, 35.38], [-1.38, -5.49, 35.38], [-4.12, -7.22, 35.38], [-6.52, -5.46, 35.38], [-3.36, -8.21, 33.79], [-5.94, -10.07, 33.79], [-8.66, -8.24, 33.79], [-0.75, -10.05, 33.79], [-4.02, -10.16, 33.79], [-6.66, -8.24, 33.79], [-9.39, -9.97, 33.79], [-1.25, -8.21, 33.79], [-8.63, -5.46, 32.2], [-0.67, -7.33, 32.2], [-3.39, -5.49, 32.2], [-6.02, -7.31, 32.2], [-9.29, -7.41, 32.2], [-1.38, -5.49, 32.2], [-4.12, -7.22, 32.2], [-6.52, -5.46, 32.2], [-3.38, -8.19, 30.57], [-5.95, -10.07, 30.62], [-8.67, -8.24, 30.6], [-0.75, -10.06, 30.62], [-4.02, -10.15, 30.6], [-6.66, -8.25, 30.63], [-9.39, -9.98, 30.58], [-1.28, -8.23, 30.65], [-8.66, -5.46, 28.88], [-0.72, -7.34, 29.1], [-3.44, -5.49, 29.04], [-6.06, -7.3, 29.08], [-9.34, -7.42, 29.02], [-1.43, -5.51, 29.11], [-4.16, -7.24, 28.92], [-6.56, -5.47, 29.15], [-3.47, -8.16, 27.22], [-5.97, -10.06, 27.41], [-8.75, -8.2, 27.37], [-0.75, -10.07, 27.41], [-4.03, -10.14, 27.35], [-6.74, -8.26, 27.47], [-9.4, -9.95, 27.27], [-1.37, -8.28, 27.53], [-8.88, -5.23, 25.65], [-0.78, -7.09, 26.28], [-3.5, -5.46, 26.06], [-6.21, -7.0, 26.22], [-9.53, -7.16, 25.97], [-1.72, -5.57, 26.24], [-4.44, -6.98, 25.76], [-7.05, -5.45, 26.33]], "largest_force_eV_per_A": 0.068}, "run_times": ["structure search with the learned potential PET-MAD and D3 (320 atoms): 1,243 s on 16 vCPUs (AMD EPYC).", "r²SCAN+rVV10 potentials and edges of a bulk crystal in our DFT code, 2 runs (8 atoms): 4 to 9 s each on 16 vCPUs (AMD EPYC).", "HSE06 band edges of a bulk crystal in our DFT code, 2 runs (8 atoms): 8 to 15 s each on 16 vCPUs (AMD EPYC).", "r²SCAN+rVV10 relaxation of a slab in our DFT code, 5 runs (128 to 320 atoms): 173 to 2,507 s each on 16 vCPUs (Intel Xeon).", "r²SCAN+rVV10 single point of a slab in our DFT code, 5 runs (128 to 320 atoms): 40 to 580 s each on 16 vCPUs (Intel Xeon)."]}